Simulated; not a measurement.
{"material": "amorphous As₂₂Se₄₀.₆Te₃₇.₄", "family": "chalcogenide glasses", "design": {"Ge": 0, "As": 22, "Sb": 0, "Si": 0, "Ga": 0, "chalcogens": {"Se": 52, "Te": 48}}, "nominal_atomic_percent": {"As": 22, "Se": 40.56, "Te": 37.44}, "method": "One small cell of this glass, which a learned potential quenched from the melt. r²SCAN-D3 in the DFT code relaxed the atoms without spin, in a cell whose volume the potential had set, and HSE06 was run on the result. A gap lies between a cell's highest filled and lowest empty levels at Γ. The gap without tail states leaves about four orbitals per hundred atoms out of each band. The formation energy is from the elements' crystals, with no correction. The quench is many orders of magnitude faster than any real melt's, and the glass has no hydrogen or pores, so a deposited film may be denser or lighter. This composition may crystallise or unmix when it is really melted. In tests r²SCAN-D3 lowered the potential's resting cells by 20 to 75 meV/atom, so the potential's structures are approximate.", "check_against_measurements": "None of these values has been checked against measurements.", "atoms_in_the_cell": {"As": 18, "Se": 33, "Te": 31}, "shows_crystalline_order": false, "formation_energy_ev_per_atom": 0.06, "r2scan_gap_ev": 0.276, "r2scan_gap_without_tail_states_ev": 1.162, "hse06_gap_ev": 0.388, "hse06_gap_without_tail_states_ev": 1.565, "relaxation": {"converged": true, "steps": 31, "energy_change_ev": -3.139, "largest_force_left_ev_per_angstrom": 0.049}, "structure_from_the_learned_potential": {"cubic_cell_side_angstrom": 13.886, "positions_angstrom": {"As": [[8.78, 3.337, 7.959], [5.257, 12.917, 5.611], [12.549, 8.878, 2.25], [0.665, 5.966, 1.982], [1.918, 3.195, 0.107], [13.805, 12.913, 8.051], [8.612, 2.974, 0.088], [7.271, 10.087, 6.773], [8.272, 6.74, 6.566], [7.203, 10.733, 10.41], [6.848, 5.357, 1.736], [7.438, 8.209, 10.09], [2.006, 9.26, 9.538], [5.792, 12.434, 13.289], [12.494, 10.201, 6.368], [9.595, 9.213, 4.403], [5.797, 2.123, 1.727], [1.768, 13.795, 0.702]], "Se": [[6.184, 7.917, 6.94], [6.108, 3.791, 3.41], [9.783, 8.226, 9.439], [2.722, 3.083, 2.391], [8.024, 7.673, 12.368], [11.398, 4.713, 5.095], [13.335, 9.501, 0.021], [12.239, 6.543, 1.717], [7.395, 4.501, 6.379], [2.56, 8.595, 11.765], [3.256, 5.073, 13.21], [2.584, 11.578, 0.215], [6.936, 0.762, 5.197], [8.373, 7.13, 4.181], [6.249, 3.808, 13.711], [11.552, 8.175, 5.425], [0.879, 9.795, 5.619], [5.918, 11.219, 8.421], [1.807, 8.11, 1.766], [13.089, 1.071, 6.913], [1.11, 0.246, 9.789], [5.138, 10.732, 11.688], [9.192, 4.822, 1.51], [7.827, 11.394, 0.178], [6.158, 10.851, 4.75], [8.886, 13.404, 5.537], [3.148, 6.206, 4.939], [10.202, 9.39, 2.033], [3.136, 1.283, 13.127], [6.729, 9.711, 1.478], [11.654, 11.912, 4.809], [8.057, 1.278, 1.703], [2.769, 7.338, 8.274]], "Te": [[6.814, 0.288, 11.556], [11.742, 13.369, 1.242], [1.294, 6.205, 12.01], [9.425, 13.655, 12.306], [11.249, 2.477, 4.141], [10.543, 6.002, 10.583], [12.103, 11.41, 10.581], [13.526, 12.329, 3.121], [4.02, 7.289, 2.799], [0.187, 3.537, 11.145], [3.482, 13.204, 9.54], [13.313, 8.56, 9.412], [5.365, 5.33, 9.698], [4.595, 1.428, 8.133], [11.069, 4.795, 8.093], [3.358, 3.417, 9.578], [11.118, 9.947, 12.772], [10.054, 11.228, 8.64], [11.775, 3.437, 12.619], [9.52, 0.052, 8.005], [10.658, 1.674, 10.69], [0.437, 6.246, 8.1], [0.622, 6.018, 4.674], [1.326, 1.998, 5.88], [1.86, 12.003, 6.42], [13.487, 13.666, 13.041], [4.042, 13.581, 3.329], [3.213, 11.04, 2.637], [5.851, 8.01, 13.666], [0.295, 2.406, 3.339], [7.555, 3.775, 10.313]]}}, "structure_relaxed_by_dft": {"cubic_cell_side_angstrom": 13.886, "positions_angstrom": {"As": [[8.715, 3.439, 8.489], [5.202, 12.528, 5.734], [12.485, 8.72, 2.091], [0.785, 5.962, 1.44], [1.945, 3.333, 0.033], [0.119, 13.461, 7.874], [8.463, 2.567, 0.13], [7.503, 9.886, 7.013], [8.693, 6.582, 6.564], [7.154, 10.81, 10.57], [6.962, 5.134, 1.883], [7.288, 8.226, 10.584], [1.618, 9.262, 9.4], [5.819, 12.815, 13.275], [12.418, 10.455, 6.49], [9.646, 9.094, 4.293], [5.122, 2.248, 1.875], [1.715, 0.068, 0.857]], "Se": [[6.567, 7.691, 6.967], [6.331, 3.483, 3.571], [9.548, 7.99, 9.834], [3.088, 3.458, 2.253], [7.797, 7.615, 12.865], [11.608, 4.732, 5.962], [13.3, 9.631, 0.021], [12.335, 6.36, 1.27], [7.74, 4.389, 6.531], [2.033, 8.638, 11.624], [3.234, 5.018, 12.766], [2.596, 11.765, 0.301], [6.641, 0.678, 5.722], [8.865, 6.801, 4.155], [6.031, 3.673, 0.051], [11.636, 8.377, 5.472], [0.822, 10.343, 5.646], [5.896, 10.879, 8.492], [2.017, 8.114, 1.316], [0.126, 1.964, 7.357], [1.505, 13.448, 9.852], [4.945, 11.209, 11.674], [9.211, 4.559, 1.479], [7.713, 11.473, 0.127], [6.714, 10.886, 4.946], [8.854, 13.863, 5.749], [2.891, 6.259, 4.718], [10.158, 9.22, 1.911], [3.141, 1.291, 13.227], [6.324, 10.076, 1.382], [11.447, 12.03, 4.816], [8.301, 0.904, 1.614], [2.702, 7.568, 8.009]], "Te": [[6.815, 0.737, 11.597], [11.699, 13.503, 1.461], [1.118, 6.034, 11.602], [9.371, 13.357, 11.652], [11.436, 2.624, 4.567], [10.721, 5.447, 11.545], [11.804, 11.313, 10.828], [13.219, 11.715, 2.996], [4.076, 7.107, 2.5], [0.411, 3.118, 11.153], [4.049, 13.732, 9.595], [13.107, 8.217, 8.745], [5.11, 5.7, 9.511], [4.416, 2.015, 7.89], [11.162, 4.617, 8.694], [2.91, 3.96, 9.115], [11.518, 8.798, 12.137], [9.868, 10.712, 8.81], [11.947, 3.24, 12.662], [9.252, 13.6, 8.338], [10.857, 1.484, 10.551], [0.612, 6.075, 7.588], [0.476, 6.097, 4.092], [1.834, 2.258, 5.52], [1.422, 12.908, 5.677], [13.427, 13.777, 13.24], [4.58, 13.103, 3.245], [2.853, 10.943, 2.676], [5.475, 8.221, 13.68], [13.838, 2.564, 3.333], [7.329, 4.475, 10.546]]}}, "run_times": ["a learned potential's quench at 0.5 K/ps in LAMMPS, 4 melts to a run, 4 runs (399 to 401 atoms): 5,835 to 5,928 s each on 4 vCPUs (AMD EPYC).", "a learned potential's quench of 6 small cells in LAMMPS (81 atoms): 198 s on 4 vCPUs (AMD EPYC).", "r²SCAN-D3 relaxation, 6 runs (81 to 82 atoms): 223 to 468 s each on 16 vCPUs (AMD EPYC).", "r²SCAN-D3 single point, 6 runs (81 to 82 atoms): 11 to 18 s each on 16 vCPUs (AMD EPYC, Intel Xeon).", "HSE06 single point, 6 runs (81 to 82 atoms): 31 to 87 s each on 16 vCPUs (AMD EPYC, Intel Xeon)."]}